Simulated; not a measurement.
{"film": "amorphous InGaZnO₄ of low density (5.53 g/cm³)", "defect": "two H in an oxygen vacancy", "series": "Pairs of H in oxygen vacancies in amorphous InGaZnO₄ of low density (5.53 g/cm³), from site to site", "method": "Plane-wave PAW DFT in our DFT code, at the one k-point (¼, ¼, ¼) and at the film's own fixed lattice. r²SCAN found the structures, with the middle of a smooth cutoff at 330 eV in the searches and then at 540 eV. HSE06, DD-PBE0 and HISS are single points at those structures, at 510 eV. DD-PBE0 has 1/ε∞ = 0.292 of exact exchange, by the film's calculated ε∞, and HISS is a double range-separated hybrid. An even number of electrons was relaxed without spin, and then tested for a lower magnetic state in r²SCAN, but in the hybrids only at saddles with a narrow gap. \"HSE06, relaxed\" is no single point, but has each structure converged again in HSE06. At each charge DFT relaxed starting structures about the site, and for a full shell that stayed there a learned potential proposed more. The lowest form at the site was taken, which needn't be the lowest in the cell. Where hops were searched, it then settled, step by step, into any lower minimum that it reaches with its electrons kept, either over less than 0.2 eV or, if that minimum is no hop away, by a way no higher than its lowest hop. Values are for the settled form unless they say otherwise. At charge 0 only forms with both H on metals were searched, and others may lie lower. At +2, which was searched less widely, the pair is H₂, or one H on metal with a hydroxyl near it. A hop moves an O or H by over 1.5 Å to another site, or changes what an H is bonded to. It keeps any trapped electrons at every minimum and saddle on its way, and in r²SCAN has a barrier back of at least 0.15 eV. Its barrier is r²SCAN's highest saddle over the start, with no zero-point energy or correction for images. Where it has several, those within 0.1 eV of that one were tested too, and some lower ones, as where its prefactor is large. Its rate adds the waiting time over any of them that lengthens the wait by a quarter or more in some method. An untested one may still be the slowest. A rate is along that one way, and counts no time in any minimum but the start. A hop's end may fall further. A single hop may be undone, so these aren't the activation energies of diffusion. Climbing-image nudged elastic bands (NEBs) ran towards the likeliest neighbouring minima. A saddle was sought at each hump, and any that converged was relaxed down both sides, until saddles, or NEBs with no hump, joined the two ends, or a few rounds had run. The lowest hops found are given, with each sort of end in turn. Rates are from harmonic transition-state theory with quantum modes and no thermal expansion, times Skodje and Truhlar's tunnelling factor for a parabolic barrier. A prefactor is one saddle's rate divided by exp(−barrier/kT), so it includes the zero-point energy, which the barrier leaves out. Every method's rate has r²SCAN's prefactor, in which any other mode within 15 cm⁻¹ of zero counts as 15. The modes are the whole cell's, at the lower cutoff. Structures and charges are r²SCAN's. In, Ga and Zn count as bonded to O within 2.65, 2.35 and 2.5 Å, and to H within 2.45, 2.2 and 2.25. A bond to O is broken or made if it passes that by 0.15 Å on both sides. Coordinates are in Å from the O, the vacant site, the H or the middle of two H.", "film's_making": "The film is modelled by 8 cubic, periodic and stoichiometric cells of 168 atoms, with no surface and no hydrogen of their own. A learned potential cooled each from a melt, at 10 K/ps from 1,900 to 700 K, in a swollen box that it then released, which left it less dense, with wider voids. r²SCAN relaxed the cells to zero pressure, though a cube keeps a shear stress of about 1 GPa, and aged them: it put a vacancy (neutral, and +2) or a proton at each O, or a hydride beside each metal atom, relaxed, undid that and relaxed again, and kept any form that was over 0.04 eV lower with no O–O or metal–metal bond. A wider search can still find lower ones. A sputtered or ALD film isn't made so, and its structure may differ.", "known_errors": "At 34 sites r²SCAN's search was repeated with twice the effort and another seed. Of their 50 lowest barriers, 37 stayed within 0.05 eV. The rest moved by a median of 24%, and three several-fold, mostly as the defect began in another form. At the full cutoff and with opposite finite differences, 12 hops' r²SCAN prefactors moved by 0.08 of a decade (root mean square; 20%), but the harmonic approximation itself wasn't tested. Converged again in cells eight times as large, in r²SCAN at the lower cutoff, 61 barriers moved by 0.10 eV (root mean square; 12% of their mean), and most where the defect rearranges the film widely. Nine more had saddles whose filled level lay over r²SCAN's conduction edge or within 0.3 eV of it, and at least four of those ionised. Even with their electrons kept at the defect, the nine fell by 25% on average (17% in HSE06 at those structures), and two by over 75%. At the same structures, 31 r²SCAN barriers differed in VASP by 0.05 eV (root mean square; 6%). Against the RPA at the same structures, 36 barriers of defects with H were on average 12% lower in r²SCAN, and 7 to 8% in HSE06 and DD-PBE0, while HISS's scattered by 12%. For 24 of bare vacancies, the root mean square difference was 5% in HSE06 and DD-PBE0, 10% in r²SCAN and 14% in HISS.", "lab_check": "We found no measured barrier or rate that is known to be this defect's, so these values are unchecked. Models of films' anneals and transistors' drift that were built on like calculations have missed their tests against measurements.", "cell": {"atoms": "In24 Ga24 Zn24 O96", "side_Å": 12.94, "film's_density_g/cm³": 5.53}, "site": "cell 2, site 166 (In3Ga), an O that was chosen at random, apart from its cell's others", "charges": [{"charge": "0", "start": {"vacant_O_site_in_the_perfect_film": {"its_metals_(and_how_many_O_each_has)": "Ga at 1.87 Å (4 O), In at 2.11 Å (5 O), In at 2.24 Å (6 O), In at 2.42 Å (5 O)", "Bader_charge_e": -1.32, "electron's_potential_energy_over_the_mean_at_O_eV": -0.03}, "hydrogen_is": "two H on metals", "hydrogen": [{"nearest_O_Å": 2.559, "its_metals": "Zn at 1.55 Å (2 O), Zn at 1.81 Å (4 O)", "other_H_Å": 5.664, "Bader_charge_e": -0.38}, {"nearest_O_Å": 2.73, "its_metals": "Ga at 1.64 Å (3 O), In at 2.11 Å (5 O)", "other_H_Å": 5.664, "Bader_charge_e": -0.49}]}, "search": "61 relaxations at neighbouring places, 28 NEBs and 39 saddles", "ionising": "It can give electrons to the conduction band, as it becomes one H on metal and a hydroxyl. In r²SCAN the lowest such way found has its top 1.67 eV over the start. That is only an upper bound, and has no rate, since the band lies well over its true edge at this k-point.", "hops": [{"hop": "H moves among the metals", "saddles_on_the_way": 2, "H_moves_Å": [4.39, 0.72], "film's_change": {"furthest_move": "O by 0.82 Å", "move_over_0.5_Å": "2 O, 1 Zn and 1 In", "bonds_broken": "2 In–O and 1 Zn–O", "bonds_made": "1 Ga–O and 2 Zn–O"}, "saddle": {"its_unstable_mode_moves_most": "H", "hydrogen": [{"nearest_O_Å": 2.591, "its_metals": "In at 1.93 Å (5 O)", "other_H_Å": 2.514, "Bader_charge_e": -0.48}, {"nearest_O_Å": 2.647, "its_metals": "Ga at 1.66 Å (3 O), In at 1.94 Å (4 O)", "other_H_Å": 2.514, "Bader_charge_e": -0.48}], "atoms_within_3.5_Å_of_the_moving_H_xyz": "H 0.00 0.00 0.00; In 1.52 0.27 1.16; Zn 0.01 2.35 -0.05; H 1.16 -2.23 -0.08; O 0.02 1.82 1.85; O 1.81 1.83 -0.28; In -2.17 0.17 -1.47; O -1.04 -1.63 -1.86; O -1.92 -1.75 1.13; O -2.54 1.24 0.31; Ga 0.67 -2.24 -1.67; In 0.01 -2.61 1.43; O 0.78 -1.14 2.64; O -0.70 1.25 -2.69; O 1.72 -0.89 -2.45; Zn -2.90 -0.12 1.61; O 3.30 -0.55 0.20", "imaginary_wavenumber_cm⁻¹": 143}, "end": {"hydrogen_is": "two H on metals", "hydrogen": [{"nearest_O_Å": 2.493, "its_metals": "In at 1.85 Å (5 O), In at 1.97 Å (4 O)", "other_H_Å": 2.262, "Bader_charge_e": -0.45}, {"nearest_O_Å": 2.516, "its_metals": "Ga at 1.62 Å (3 O), In at 2.11 Å (4 O)", "other_H_Å": 2.262, "Bader_charge_e": -0.49}]}, "end_over_the_start_eV": {"r²SCAN": 1.01, "HSE06": 0.86, "DD-PBE0": 0.84, "HISS": 0.81, "HSE06, relaxed": 0.87}, "barrier_eV": {"r²SCAN": 1.17, "HSE06": 1.08, "DD-PBE0": 1.08, "HISS": 1.15, "HSE06, relaxed": 1.08}, "barrier's_range_across_methods": {"eV": 0.09, "percent_of_their_mean": 8}, "repeats": [{"method": "Exact exchange with RPA correlation in our DFT code, on r²SCAN's orbitals, with a screening cutoff of 200 eV and at the same k-point and structures. The program warns of so coarse a mesh, but in one InGaZnO₄ cell a 2×2×2 one moved a level and two barriers by under 0.01 eV (about 1% of a barrier).", "barrier_eV": 1.03}], "zero-point_change_eV": -0.05, "rates": {"100 °C": {"prefactor_THz": 29.0, "log10_of_the_rate_per_second": {"r²SCAN": -2.4, "HSE06": -1.1, "DD-PBE0": -1.2, "HISS": -2.0, "HSE06, relaxed": -1.2}, "range_in_decades": 1.3, "H's_rate_over_D's": 1.5}, "250 °C": {"prefactor_THz": 21.0, "log10_of_the_rate_per_second": {"r²SCAN": 2.0, "HSE06": 2.9, "DD-PBE0": 2.9, "HISS": 2.3, "HSE06, relaxed": 2.9}, "range_in_decades": 0.9, "H's_rate_over_D's": 1.3}, "400 °C": {"prefactor_THz": 18.0, "log10_of_the_rate_per_second": {"r²SCAN": 4.5, "HSE06": 5.2, "DD-PBE0": 5.1, "HISS": 4.7, "HSE06, relaxed": 5.1}, "range_in_decades": 0.7, "H's_rate_over_D's": 1.3}}}, {"hop": "from two H on metals to one H on metal and a hydroxyl", "saddles_on_the_way": 2, "H_moves_Å": [0.08, 2.54], "film's_change": {"furthest_move": "Zn by 0.70 Å", "move_over_0.5_Å": "1 Zn and 1 In", "bonds_broken": "1 In–O and 1 Zn–O", "bonds_made": "1 Ga–O and 2 Zn–O"}, "saddle": {"its_unstable_mode_moves_most": "H", "hydrogen": [{"nearest_O_Å": 2.495, "its_metals": "Zn at 1.56 Å (3 O), Zn at 1.86 Å (4 O)", "other_H_Å": 4.343, "Bader_charge_e": -0.39}, {"nearest_O_Å": 1.412, "next_O_Å": 2.42, "between_those_O_Å": 2.73, "nearest_O's_metals": "Zn at 2.00 Å (3 O), In at 2.12 Å (5 O), In at 2.19 Å (6 O)", "its_metals": "Ga at 1.84 Å (3 O), In at 2.31 Å (5 O)", "other_H_Å": 4.343, "Bader_charge_e": 0.0}], "imaginary_wavenumber_cm⁻¹": 1358}, "end": {"hydrogen_is": "one H on metal and a hydroxyl", "hydrogen": [{"nearest_O_Å": 2.511, "its_metals": "Zn at 1.55 Å (3 O), Zn at 1.83 Å (4 O)", "other_H_Å": 3.336, "Bader_charge_e": -0.37}, {"nearest_O_Å": 0.969, "next_O_Å": 2.17, "between_those_O_Å": 2.8, "nearest_O's_metals": "Zn at 2.07 Å (3 O), In at 2.20 Å (5 O), In at 2.23 Å (6 O)", "other_H_Å": 3.336, "Bader_charge_e": 0.57}], "trapped_electrons": {"of_the_highest_filled_level": "Ga with 3 O has 18% (and gains 0.58 e), In with 4 O has 16% (and gains 0.53 e)", "closest_of_those_metals": "Ga–In at 2.67 Å, against 3.23 in the perfect film"}}, "end_over_the_start_eV": {"r²SCAN": 0.41, "HSE06": 0.36, "DD-PBE0": 0.42, "HISS": 0.6, "HSE06, relaxed": 0.36}, "barrier_eV": {"r²SCAN": 1.47, "HSE06": 1.56, "DD-PBE0": 1.65, "HSE06, relaxed": 1.56}, "barrier's_range_across_methods": {"eV": 0.44, "percent_of_their_mean": 27}, "zero-point_change_eV": -0.11, "rates": {"100 °C": {"prefactor_THz": 2000.0, "log10_of_the_rate_per_second": {"r²SCAN": -4.6, "HSE06": -5.8, "DD-PBE0": -6.9, "HISS": -10.5, "HSE06, relaxed": -5.8}, "range_in_decades": 6.0, "H's_rate_over_D's": 5.0}, "250 °C": {"prefactor_THz": 460.0, "log10_of_the_rate_per_second": {"r²SCAN": 0.5, "HSE06": -0.4, "DD-PBE0": -1.2, "HISS": -3.8, "HSE06, relaxed": -0.4}, "range_in_decades": 4.2, "H's_rate_over_D's": 2.4}, "400 °C": {"prefactor_THz": 270.0, "log10_of_the_rate_per_second": {"r²SCAN": 3.4, "HSE06": 2.8, "DD-PBE0": 2.1, "HISS": 0.1, "HSE06, relaxed": 2.8}, "range_in_decades": 3.3, "H's_rate_over_D's": 1.9}}}, {"hop": "from two H on metals to H₂", "saddles_on_the_way": 2, "H_moves_Å": [3.61, 2.45], "film's_change": {"furthest_move": "O by 0.81 Å", "move_over_0.5_Å": "1 O, 1 Zn and 2 In", "bonds_broken": "2 In–O and 1 Zn–O", "bonds_made": "1 Ga–O and 2 Zn–O"}, "saddle": {"its_unstable_mode_moves_most": "H", "hydrogen": [{"nearest_O_Å": 2.532, "its_metals": "In at 2.07 Å (5 O), Zn at 2.12 Å (3 O)", "other_H_Å": 1.227, "Bader_charge_e": -0.35}, {"nearest_O_Å": 2.471, "its_metals": "Ga at 1.90 Å (3 O), In at 2.13 Å (4 O)", "other_H_Å": 1.227, "Bader_charge_e": -0.26}], "imaginary_wavenumber_cm⁻¹": 1260}, "end": {"hydrogen_is": "H₂", "hydrogen": [{"nearest_O_Å": 2.114, "its_metals": "In at 2.45 Å (5 O)", "other_H_Å": 0.747, "Bader_charge_e": 0.0}, {"nearest_O_Å": 2.039, "its_metals": "In at 2.44 Å (5 O)", "other_H_Å": 0.747, "Bader_charge_e": -0.04}], "trapped_electrons": {"of_the_highest_filled_level": "In with 4 O has 18% (and gains 0.60 e), Ga with 3 O has 18% (and gains 0.54 e)", "closest_of_those_metals": "In–Ga at 2.66 Å, against 3.23 in the perfect film"}}, "end_over_the_start_eV": {"r²SCAN": 0.67, "HSE06": 0.55, "DD-PBE0": 0.57, "HISS": 0.63, "HSE06, relaxed": 0.55}, "barrier's_range_across_methods": {"eV": 0.27, "percent_of_their_mean": 14}, "zero-point_change_eV": -0.12, "rates": {"100 °C": {"prefactor_THz": 4300.0, "log10_of_the_rate_per_second": {"r²SCAN": -10.4, "HSE06": -10.2, "DD-PBE0": -11.1, "HISS": -13.8, "HSE06, relaxed": -10.2}, "range_in_decades": 3.6, "H's_rate_over_D's": 5.5}, "250 °C": {"prefactor_THz": 990.0, "log10_of_the_rate_per_second": {"r²SCAN": -3.6, "HSE06": -3.4, "DD-PBE0": -4.1, "HISS": -6.0, "HSE06, relaxed": -3.4}, "range_in_decades": 2.6, "H's_rate_over_D's": 2.7}, "400 °C": {"prefactor_THz": 550.0, "log10_of_the_rate_per_second": {"r²SCAN": 0.3, "HSE06": 0.4, "DD-PBE0": -0.1, "HISS": -1.6, "HSE06, relaxed": 0.4}, "range_in_decades": 2.0, "H's_rate_over_D's": 2.1}}}]}], "note_on_the_runs": "A run of rough relaxations has up to four, with the time of all and the steps of the longest.", "run_times": ["rough r²SCAN relaxations of a search, in our DFT code, 16 runs (169 atoms): 327 to 556 s each on 8 vCPUs (AMD EPYC).", "rough r²SCAN bands, with their saddles and descents, in our DFT code, 28 runs (169 atoms): 76 to 3,157 s each on 8 vCPUs (AMD EPYC, Intel Xeon).", "r²SCAN saddle search and single point, in our DFT code, 4 runs (169 atoms): 319 to 406 s each on 8 vCPUs (AMD EPYC).", "single points in HSE06, DD-PBE0, HISS, with the search for lower states, in our DFT code, 5 runs (169 atoms): 38 to 49 s each on one H200.", "HSE06 saddle search and single point, in our DFT code, 3 runs (169 atoms): 30 to 33 s each on one H200.", "r²SCAN relaxation and single point, in our DFT code, 3 runs (169 atoms): 249 to 339 s each on 8 vCPUs (AMD EPYC).", "single points in HSE06, DD-PBE0, HISS, with the search for lower states, in our DFT code (169 atoms): 52 s on one H100.", "HSE06 relaxation and single point, in our DFT code, 3 runs (169 atoms): 27 to 40 s each on one H200.", "the whole cell's rough r²SCAN force constants, by finite differences, in our DFT code, 3 runs (169 atoms): 172 to 175 s each on one H200.", "the whole cell's rough r²SCAN force constants, by finite differences, in our DFT code (169 atoms): 195 s on one H100.", "single point with r²SCAN, then the RPA, in our DFT code, 2 runs (169 atoms): 88 to 102 s each on one H200."]}